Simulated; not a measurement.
{"series": "Wet etching by OH⁻ with N(CH₃)₄⁺, with 3 further water molecules: Si–H, with H or SiH₃ on the centre", "what_changes": "the number of SiH₃ groups on the centre", "about": "These values are gathered from the members' own records, and the series may have further members that aren't given here. A pair of members is compared in the methods that have both. The methods disagree on it if two put it in opposite orders, each by more than any stated margin, and it's otherwise too close to tell if one is within that margin. Signs are counted likewise. A percentage is null where the mean size is within the margin. Agreement between methods doesn't show that they're right.", "quantities": [{"quantity": "the free-energy barrier at 25 °C, in kJ/mol, as the largest rise from the separate reactants, their complex or an intermediate", "methods_and_checks": ["Each cluster is a free molecule, whose name gives the bond that breaks after a dash, or as atoms 1 and 2 of its SMILES, and one step's rate isn't a film's etch rate. The functionals' values are def2-TZVPD single points by PySCF 2.15.1, in SMD water unless another continuum is named, on B3LYP-D4's structures, which a learned potential proposed, and with B3LYP-D4's vibrations. Any CCSD(T) is Psi4 1.11's DLPNO, with MP2's correction to the basis limit and ωB97M-V's solvation. The separate reactants are the cluster alone, and the etchant with its waters, each at 1 mol/L but for water, which is pure. Every method's barrier is along the path whose top is the lowest found by ωB97M-V, though it may start from a minimum beside that path, and every method's highest free energy is on that same path, which needn't be the lowest by the other methods. These calculations missed their check against measurements. ωB97M-V's barriers are 13 kJ/mol (17%) off on average for molecules in water, and order 49 of 53 clearly different pairs rightly, but its differences are about as far off as the measured ones are large. Against films' etch rates it's 27 kJ/mol (30%) off for Si, Ge and their compounds, and 44 (54%) too low for metals' oxides. It orders only 24 of 35 clear pairs of films rightly, and wrongly makes nitride faster than silica in dilute HF, and Ge slower than Si in H₂O₂.", "Water's own path also runs in such a bath, so a barrier above water's doesn't mean that this etchant slows the step.", "The etchant's parts start together, and the cost of bringing them together from a dilute bath is left out."], "members": [{"member": "SiH₃–H", "note": "Associative. Its zero leaves out the coming together of C₄H₁₂N⁺ and OH⁻ from a dilute bath, whose free energy is +6 kJ/mol by ωB97M-V at 1 mol/L, from three waters round each. Its record lists a doubt.", "ωB97M-V": 45.1, "PBE0-D3(BJ)": 46.7, "r²SCAN-D4": 46.9, "LC-ωPBE-D3(BJ)": 49.5, "ωB97M-V in C-PCM": 48.4}, {"member": "SiH₂(SiH₃)–H", "note": "Associative. Its zero leaves out the coming together of C₄H₁₂N⁺ and OH⁻ from a dilute bath, whose free energy is +6 kJ/mol by ωB97M-V at 1 mol/L, from three waters round each.", "ωB97M-V": 64.0, "PBE0-D3(BJ)": 58.0, "r²SCAN-D4": 53.8, "LC-ωPBE-D3(BJ)": 65.3, "ωB97M-V in C-PCM": 63.8}, {"member": "SiH(SiH₃)₂–H", "note": "Associative. Its zero leaves out the coming together of C₄H₁₂N⁺ and OH⁻ from a dilute bath, whose free energy is +6 kJ/mol by ωB97M-V at 1 mol/L, from three waters round each. Its record lists a doubt.", "ωB97M-V": 66.0, "PBE0-D3(BJ)": 70.6, "r²SCAN-D4": 69.7, "LC-ωPBE-D3(BJ)": 74.4, "ωB97M-V in C-PCM": 63.9}, {"member": "Si(SiH₃)₃–H", "note": "Associative. Its zero leaves out the coming together of C₄H₁₂N⁺ and OH⁻ from a dilute bath, whose free energy is +6 kJ/mol by ωB97M-V at 1 mol/L, from three waters round each.", "ωB97M-V": 74.9, "PBE0-D3(BJ)": 72.1, "r²SCAN-D4": 69.2, "LC-ωPBE-D3(BJ)": 80.4, "ωB97M-V in C-PCM": 68.4}], "agreement": {"margin": 4.0, "all methods": {"on_each_member's_sign": {"agree": 4, "disagree": 0}, "on_each_pair's_order": {"agree": 4, "disagree": 0, "too_close_to_tell": 2}}, "PBE0-D3(BJ) against ωB97M-V": {"on_each_member's_sign": {"agree": 4, "disagree": 0}, "on_each_pair's_order": {"agree": 4, "disagree": 0, "too_close_to_tell": 2}, "mean_difference": -0.65, "mean_absolute_difference_as_percent_of_the_mean_size": 6.0, "mean_absolute_difference_in_changes_between_members_as_percent_of_their_mean_size": 39.6}, "r²SCAN-D4 against ωB97M-V": {"on_each_member's_sign": {"agree": 4, "disagree": 0}, "on_each_pair's_order": {"agree": 4, "disagree": 0, "too_close_to_tell": 2}, "mean_difference": -2.6, "mean_absolute_difference_as_percent_of_the_mean_size": 8.6, "mean_absolute_difference_in_changes_between_members_as_percent_of_their_mean_size": 53.8}, "LC-ωPBE-D3(BJ) against ωB97M-V": {"on_each_member's_sign": {"agree": 4, "disagree": 0}, "on_each_pair's_order": {"agree": 5, "disagree": 0, "too_close_to_tell": 1}, "mean_difference": 4.9, "mean_absolute_difference_as_percent_of_the_mean_size": 7.8, "mean_absolute_difference_in_changes_between_members_as_percent_of_their_mean_size": 24.5}, "ωB97M-V in C-PCM against ωB97M-V": {"on_each_member's_sign": {"agree": 4, "disagree": 0}, "on_each_pair's_order": {"agree": 5, "disagree": 0, "too_close_to_tell": 1}, "mean_difference": -1.38, "mean_absolute_difference_as_percent_of_the_mean_size": 4.8, "mean_absolute_difference_in_changes_between_members_as_percent_of_their_mean_size": 34.2}}}, {"quantity": "the path's highest free energy above the separate reactants at 25 °C, in kJ/mol", "methods_and_checks": ["Each cluster is a free molecule, whose name gives the bond that breaks after a dash, or as atoms 1 and 2 of its SMILES, and one step's rate isn't a film's etch rate. The functionals' values are def2-TZVPD single points by PySCF 2.15.1, in SMD water unless another continuum is named, on B3LYP-D4's structures, which a learned potential proposed, and with B3LYP-D4's vibrations. Any CCSD(T) is Psi4 1.11's DLPNO, with MP2's correction to the basis limit and ωB97M-V's solvation. The separate reactants are the cluster alone, and the etchant with its waters, each at 1 mol/L but for water, which is pure. Every method's barrier is along the path whose top is the lowest found by ωB97M-V, though it may start from a minimum beside that path, and every method's highest free energy is on that same path, which needn't be the lowest by the other methods. These calculations missed their check against measurements. ωB97M-V's barriers are 13 kJ/mol (17%) off on average for molecules in water, and order 49 of 53 clearly different pairs rightly, but its differences are about as far off as the measured ones are large. Against films' etch rates it's 27 kJ/mol (30%) off for Si, Ge and their compounds, and 44 (54%) too low for metals' oxides. It orders only 24 of 35 clear pairs of films rightly, and wrongly makes nitride faster than silica in dilute HF, and Ge slower than Si in H₂O₂.", "Water's own path also runs in such a bath, so a barrier above water's doesn't mean that this etchant slows the step.", "The etchant's parts start together, and the cost of bringing them together from a dilute bath is left out."], "members": [{"member": "SiH₃–H", "ωB97M-V": 45.1, "PBE0-D3(BJ)": 46.7, "r²SCAN-D4": 46.9, "LC-ωPBE-D3(BJ)": 49.5, "ωB97M-V in C-PCM": 48.4}, {"member": "SiH₂(SiH₃)–H", "ωB97M-V": 64.0, "PBE0-D3(BJ)": 58.0, "r²SCAN-D4": 53.8, "LC-ωPBE-D3(BJ)": 65.3, "ωB97M-V in C-PCM": 63.8}, {"member": "SiH(SiH₃)₂–H", "ωB97M-V": 66.0, "PBE0-D3(BJ)": 70.6, "r²SCAN-D4": 69.7, "LC-ωPBE-D3(BJ)": 74.4, "ωB97M-V in C-PCM": 63.9}, {"member": "Si(SiH₃)₃–H", "ωB97M-V": 74.9, "PBE0-D3(BJ)": 72.1, "r²SCAN-D4": 69.2, "LC-ωPBE-D3(BJ)": 80.4, "ωB97M-V in C-PCM": 68.4}], "agreement": {"margin": 4.0, "all methods": {"on_each_member's_sign": {"agree": 4, "disagree": 0}, "on_each_pair's_order": {"agree": 4, "disagree": 0, "too_close_to_tell": 2}}, "PBE0-D3(BJ) against ωB97M-V": {"on_each_member's_sign": {"agree": 4, "disagree": 0}, "on_each_pair's_order": {"agree": 4, "disagree": 0, "too_close_to_tell": 2}, "mean_difference": -0.65, "mean_absolute_difference_as_percent_of_the_mean_size": 6.0, "mean_absolute_difference_in_changes_between_members_as_percent_of_their_mean_size": 39.6}, "r²SCAN-D4 against ωB97M-V": {"on_each_member's_sign": {"agree": 4, "disagree": 0}, "on_each_pair's_order": {"agree": 4, "disagree": 0, "too_close_to_tell": 2}, "mean_difference": -2.6, "mean_absolute_difference_as_percent_of_the_mean_size": 8.6, "mean_absolute_difference_in_changes_between_members_as_percent_of_their_mean_size": 53.8}, "LC-ωPBE-D3(BJ) against ωB97M-V": {"on_each_member's_sign": {"agree": 4, "disagree": 0}, "on_each_pair's_order": {"agree": 5, "disagree": 0, "too_close_to_tell": 1}, "mean_difference": 4.9, "mean_absolute_difference_as_percent_of_the_mean_size": 7.8, "mean_absolute_difference_in_changes_between_members_as_percent_of_their_mean_size": 24.5}, "ωB97M-V in C-PCM against ωB97M-V": {"on_each_member's_sign": {"agree": 4, "disagree": 0}, "on_each_pair's_order": {"agree": 5, "disagree": 0, "too_close_to_tell": 1}, "mean_difference": -1.38, "mean_absolute_difference_as_percent_of_the_mean_size": 4.8, "mean_absolute_difference_in_changes_between_members_as_percent_of_their_mean_size": 34.2}}}]}